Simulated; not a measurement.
{"formula": "Zr5Mn4Al", "space_group": "Pmmm", "property": "altermagnetism and spin splitting", "method": {"name": "r²SCAN", "program": "dft", "known_error": "Its classing of a given order agreed with a second analysis for all 137 antiferromagnets in our tests, so it is as sure as the calculated order and structure."}, "notes": ["These values belong to the calculated collinear order, which may well not be the real one, and another order would have others.", "The remaining notes are on the crystal's structure and ground state.", "r²SCAN can give a metal moments that are too large, or that the real one lacks, and can choose the wrong order.", "r²SCAN's large moments on Mn made several metals' volumes over 5% too large in our tests."], "caution": "The crystal's structure or ground state is in some doubt; see the notes after the results.", "values": {"is_altermagnet": false, "largest_spin_moment_within_a_sphere_μB": 3.71}, "structure": {"cell": {"a": 3.072, "b": 4.06, "c": 15.172}, "sites": [["Zr", "1a", 0, 0, 0], ["Zr", "2q", 0, 0, 0.1989], ["Zr", "2q", 0, 0, 0.3991], ["Mn", "2t", 0.5, 0.5, 0.1003], ["Mn", "2t", 0.5, 0.5, 0.2959], ["Al", "1h", 0.5, 0.5, 0.5]], "relaxed_in": "r²SCAN", "starting_structure": "a guess, made by putting other elements into a known structure and scaling its cell"}, "ground_state": {"method": "r²SCAN", "program": "dft", "energy_above_hull_meV_per_atom": 120, "magnetic_order": "antiferromagnetic"}, "notes_on_the_results": {"notes": ["In the calculated order, spins are parallel out to 3.07 Å, and opposed in all of the Mn1–Mn1 pairs at 4.06 Å and in all of the Mn2–Mn2 pairs at 4.06 Å. An element's sites are numbered as they come in the structure. The real crystal's pattern can be another.", "It isn't an altermagnet, since a translation takes one spin's atoms to the other's, which makes the two spins' bands the same at every k-point. None of the orders that were searched is one.", "The remaining notes are on the crystal's structure and ground state.", "The crystal's relaxation began in space group P4/mmm with 10 atoms in the primitive cell, and didn't keep that symmetry.", "Another structure of this formula, one built by analogy in space group P4/m, lies 22 meV per atom below the crystal.", "Against the structure on which the magnetic orders were first compared, the lowest one's relaxation strains the crystal by up to 15.9%."]}}